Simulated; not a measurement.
{"material": "Cmcm TiSi₂(010) on P2/c ScNbO₄(010)", "family": "metals on semiconductors and insulators", "design": {"substrate": "ScNbO4", "film": "TiSi2 Cmcm", "fit": 1}, "method": "One abrupt interface between two stoichiometric slabs in vacuum, at 0 K, with the film strained to the substrate. Indices are on the axes of each space group's standard setting. Each crystal was relaxed beforehand in r²SCAN+rVV10 in VASP. The learned potential PET-MAD ranked its faces and endings, and with D3 chose the arrangement, and but for magnetic metals and some other magnets set the film's thinning and inner displacements and each slab's far face, which DFT holds as they are. r²SCAN+rVV10 in our DFT code (PAW, 480 eV, dipole correction) relaxed up to 6 Å on each side of the interface, and the same atoms of each slab alone, for up to three pairs of endings. The values are those of the pair with the highest work of separation less the cost of its two cuts, which is the potential's less what the bare slabs gain in DFT. Band edges are those of the unstrained bulk crystals in HSE06, plus any spin–orbit shift from r²SCAN in VASP, lined up by the atoms' potentials in each slab's middle, and followed to the interface along any field there.", "check_against_measurements": {"summary": "The barriers were compared with published measurements on 249 pairs, whatever face was measured and with a pair's two barriers related by its measured gap, and were 0.45 eV off for electrons and 0.53 for holes (root mean square), with the largest misses on wide gaps. Their differences between two substrates under one metal beat predicting none, though for electrons only narrowly without the gaps of over 5 eV, but those between two metals on one substrate didn't: they were 0.44 eV off against 0.38, though 70% of those measured at 0.2 eV or more had the right sign. The works were compared with those of 62 pairs, mostly from liquid drops on ceramics or glass and then raised by 28% (the median by which the solid metals' calculated surface energies exceed their liquids' measured surface tensions), and were 0.76 J/m² too high on average, most of all on nitrides, SiC and diamond, and their differences were worse than predicting none (1.04 against 0.54 J/m²). The dipole is unchecked. Where two metals' barriers were calculated to differ by 0.65 eV or more, the measured difference was typically a third of that, so a ranking of metals is the calculation's, and may not hold in real contacts. The 25 electron barriers that were calculated at 0.6 eV or less, with 1.5 eV or more for holes, were 0.5 eV too low on average. About a fifth of the library was added after this comparison: most of its magnets, ordered alloys and semimetals, every crystal of over 24 atoms, and those with Pr, Nd or a noble gas. Eleven electron barriers with those metals, seven of them Cr's, were then 0.77 eV off, or 0.43 without Cr on BN, which was 2.2 eV too low. Three more were stopped unfinished.", "properties": {"electron barrier": {"bar": "missed, with an error in a change of substrate of 0.63 eV, against a bar of 0.40 and 1.31 for predicting no change", "least_change_taken_as_resolved": "0.65 eV"}, "hole barrier": {"bar": "missed, with an error in a change of substrate of 0.80 eV, against a bar of 0.40 and 1.71 for predicting no change", "least_change_taken_as_resolved": "0.8 eV"}}, "failed": {"a barrier's change between two metals on one substrate": "an error of 0.44 eV, against a bar of 0.40 and 0.38 for predicting no change", "work of separation": "an error in a change of 1.04 J/m², against a bar of 0.45 and 0.54 for predicting no change"}}, "known_limit": "Against measurements of liquid metals on crystals with a gap, this method's works of separation did worse than predicting no change. They are those of ideal, clean faces, and can be many times the measured ones, above all on diamond, SiC and nitrides.", "warnings": ["Nothing tests how far the two crystals would react in time, or whether this interface could be grown. Other faces, endings or oxygen contents can give very different values."], "substrate": {"formula": "ScNbO4", "space_group": "P2/c", "lattice_lengths_A": [4.818, 5.673, 5.089], "face": "(010)", "cells_in_the_ending": 1, "outer_planes_before_relaxing": "O₂, Sc at 0.4 Å, Nb at 1.2 Å, O₂ at 1.6 Å", "on_the_relaxed_bare_face": "each element's outermost atom lies at a depth of 0.0 Å for O, 0.6 Å for Sc and 1.1 Å for Nb", "hse06_gap_eV": 5.14, "r2scan_rvv10_gap_without_spin_orbit_coupling_eV": 4.0, "spin_orbit_coupling_included": true, "bare_ionisation_energy_eV": 8.05, "bare_electron_affinity_eV": 2.91}, "film": {"formula": "TiSi2", "space_group": "Cmcm", "lattice_lengths_A": [3.522, 13.501, 3.563], "face": "(010)", "cells_in_the_ending": 1, "outer_planes_before_relaxing": "Ti, Si at 0.6 Å, Si at 2.2 Å, Ti at 2.8 Å", "on_the_relaxed_bare_face": "each element's outermost atom lies at a depth of 0.0 Å for Si and 0.4 Å for Ti", "note": "The lattice lengths are the unstrained crystal's, and the bare levels the strained film's.", "bare_work_function_eV": 4.19}, "fit": "2 cells of TiSi₂(010) on 1 of ScNbO₄(010), with [101] along [100], in 24.5 Å² and 72 atoms; the film is strained by +1.6% and −3.9% in the plane and +0.9% along its normal", "values": {"electron_barrier_eV": 0.59, "hole_barrier_eV": 4.54, "work_of_separation_J_per_m2": 2.12, "shortest_distance_across_A": 1.99, "interface_dipole_eV": 0.69}, "standard_errors": {}, "definitions": {"electron_barrier_eV": "The substrate's conduction edge less the Fermi level.", "hole_barrier_eV": "The Fermi level less the substrate's valence edge.", "work_of_separation_J_per_m2": "The energy to part the interface into two relaxed slabs, with the film still strained.", "shortest_distance_across_A": "The shortest distance between an atom of the substrate and one of the film.", "interface_dipole_eV": "How far joining raises the film's levels against the substrate's, from where a common vacuum level puts them."}, "search": ["the learned potential PET-MAD, with D3's dispersion, relaxed 30 placings of 3 pairs of endings, and has a work of separation of 2.40 J/m² for this one", "ScNbO₄ ends, before relaxing and in one cell of its face, in O₂, Sc at 0.4 Å, Nb at 1.2 Å, O₂ at 1.6 Å", "TiSi₂ ends, before relaxing and in one cell of its face, in Ti, Si at 0.6 Å, Si at 2.2 Å, Ti at 2.8 Å"], "other_endings": ["in the same DFT with TiSi₂ ending in Si, Ti at 0.6 Å, Si₂ at 2.6 Å, which ranks 0.88 J/m² behind: electron barrier 0.92 eV, hole barrier 4.22 eV, dipole +0.41 eV and work of separation 1.13 J/m², with a bare work function of 4.24 eV for TiSi₂ and Ti–O nearest across (its joined cell's furthest atom, of Si, moved 0.35 Å)", "in the same DFT with TiSi₂ ending in Si₂, Ti at 2.0 Å, Si at 2.6 Å, which ranks 1.17 J/m² behind: electron barrier 0.58 eV, hole barrier 4.56 eV, dipole +1.76 eV and work of separation 1.02 J/m², with a bare work function of 5.25 eV for TiSi₂ and Si–O nearest across (its joined cell's furthest atom, of Si, moved 0.34 Å)"], "bonding": "shortest distance across 1.99 Å (Ti–O, the film's atom first); contacts within 1.17 times their covalent radii and 0.7 Å of both atoms' shortest: Ti–O 8.2 per nm² at 1.99 Å", "structure": {"cell_A": [[4.818, 0.0, 0.0], [0.102, 5.088, 0.0], [0.0, 0.0, 48.0]], "symbols": "O O Sc Nb O O O O Nb Sc O O O O Sc Nb O O O O Nb Sc O O O O Sc Nb O O O O Nb Sc O O O O Sc Nb O O O O Nb Sc O O Si Si Ti Si Si Ti Si Si Ti Si Si Ti Si Si Ti Si Si Ti Si Si Ti Si Si Ti", "substrate_atoms": 48, "positions_from_the_learned_potential_A": [[1.34, 4.84, 6.58], [3.61, 2.81, 6.58], [4.84, 1.28, 7.24], [2.48, 3.82, 7.64], [1.36, 2.3, 8.22], [3.5, 0.25, 8.22], [3.54, 2.81, 9.36], [1.42, 4.83, 9.36], [2.44, 1.28, 9.86], [0.08, 3.82, 10.55], [3.68, 0.46, 10.99], [1.18, 2.09, 10.99], [1.23, 4.61, 12.24], [3.74, 3.02, 12.24], [0.03, 1.27, 12.64], [2.49, 3.82, 13.4], [1.4, 2.23, 13.84], [3.47, 0.31, 13.84], [3.52, 2.86, 15.03], [1.45, 4.78, 15.03], [2.43, 1.27, 15.48], [4.89, 3.82, 16.24], [3.69, 0.47, 16.63], [1.18, 2.07, 16.63], [1.23, 4.61, 17.92], [3.74, 3.02, 17.92], [0.03, 1.27, 18.31], [2.49, 3.82, 19.07], [1.4, 2.23, 19.52], [3.47, 0.31, 19.52], [3.52, 2.86, 20.71], [1.45, 4.78, 20.71], [2.43, 1.27, 21.15], [4.89, 3.82, 21.91], [3.69, 0.47, 22.3], [1.18, 2.07, 22.3], [1.23, 4.63, 23.58], [3.74, 3.0, 23.58], [0.03, 1.27, 23.93], [2.49, 3.82, 24.69], [1.37, 2.27, 25.22], [3.49, 0.29, 25.21], [3.54, 2.81, 26.34], [1.43, 4.83, 26.33], [2.44, 1.27, 26.83], [0.09, 3.81, 27.35], [3.6, 0.27, 27.97], [1.28, 2.26, 27.97], [0.03, 1.26, 41.42], [0.08, 3.8, 41.4], [3.67, 2.53, 39.37], [1.26, 2.53, 38.84], [2.49, 3.81, 37.23], [0.08, 3.81, 36.6], [3.67, 2.54, 34.65], [1.26, 2.54, 34.61], [0.03, 1.26, 32.66], [0.08, 3.81, 32.03], [3.66, 2.59, 30.4], [3.62, 0.04, 29.97], [2.49, 3.81, 41.42], [2.44, 1.26, 41.4], [1.31, 5.08, 39.37], [3.72, 5.08, 38.84], [0.03, 1.27, 37.23], [2.44, 1.27, 36.6], [1.31, 5.08, 34.65], [3.72, 5.08, 34.61], [2.49, 3.81, 32.66], [2.44, 1.27, 32.01], [1.31, 5.03, 30.4], [1.25, 2.49, 29.97]], "relaxed_positions_A": [[1.34, 4.84, 6.58], [3.61, 2.81, 6.58], [4.84, 1.28, 7.24], [2.48, 3.82, 7.64], [1.36, 2.3, 8.22], [3.5, 0.25, 8.22], [3.54, 2.81, 9.36], [1.42, 4.83, 9.36], [2.44, 1.28, 9.86], [0.08, 3.82, 10.55], [3.68, 0.46, 10.99], [1.18, 2.09, 10.99], [1.23, 4.61, 12.24], [3.74, 3.02, 12.24], [0.03, 1.27, 12.64], [2.49, 3.82, 13.4], [1.4, 2.23, 13.84], [3.47, 0.31, 13.84], [3.52, 2.86, 15.03], [1.45, 4.78, 15.03], [2.43, 1.27, 15.48], [4.89, 3.82, 16.24], [3.69, 0.47, 16.63], [1.18, 2.07, 16.63], [1.23, 4.61, 17.92], [3.74, 3.02, 17.92], [0.03, 1.27, 18.31], [2.49, 3.82, 19.07], [1.4, 2.23, 19.52], [3.47, 0.31, 19.52], [3.52, 2.86, 20.71], [1.45, 4.78, 20.71], [2.43, 1.27, 21.15], [4.89, 3.82, 21.91], [3.69, 0.47, 22.3], [1.18, 2.07, 22.3], [1.23, 4.63, 23.57], [3.74, 3.0, 23.57], [0.03, 1.27, 23.99], [2.48, 3.81, 24.7], [1.36, 2.27, 25.21], [3.51, 0.27, 25.21], [3.51, 2.8, 26.33], [1.47, 4.83, 26.33], [2.44, 1.27, 26.88], [0.08, 3.81, 27.32], [3.67, 0.26, 27.93], [1.2, 2.27, 27.93], [0.03, 1.26, 41.49], [0.08, 3.8, 41.47], [3.67, 2.54, 39.44], [1.26, 2.54, 38.91], [2.49, 3.81, 37.3], [0.08, 3.81, 36.67], [3.67, 2.54, 34.68], [1.26, 2.54, 34.66], [0.03, 1.27, 32.69], [0.08, 3.81, 32.02], [3.67, 2.6, 30.38], [3.62, 0.05, 29.91], [2.49, 3.81, 41.49], [2.44, 1.26, 41.47], [1.31, 5.08, 39.44], [3.71, 5.08, 38.91], [0.03, 1.27, 37.3], [2.44, 1.27, 36.67], [1.31, 5.09, 34.68], [3.72, 5.08, 34.66], [2.49, 3.81, 32.68], [2.44, 1.27, 31.98], [1.31, 5.03, 30.38], [1.25, 2.49, 29.91]], "largest_force_eV_per_A": 0.075}, "run_times": ["structure search with the learned potential PET-MAD and D3 (72 atoms): 134 s on 16 vCPUs (AMD EPYC).", "r²SCAN+rVV10 potentials and edges of a bulk crystal in our DFT code (12 atoms): 5 s on 16 vCPUs (AMD EPYC).", "HSE06 band edges of a bulk crystal in our DFT code (12 atoms): 7 s on 16 vCPUs (AMD EPYC).", "r²SCAN+rVV10 relaxation of a slab in our DFT code, 7 runs (24 to 72 atoms): 26 to 246 s each on 16 vCPUs (Intel Xeon).", "r²SCAN+rVV10 single point of a slab in our DFT code, 7 runs (24 to 72 atoms): 19 to 131 s each on 16 vCPUs (AMD EPYC, Intel Xeon)."]}